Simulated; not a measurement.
{"formula": "SnNb3(PO4)6", "space_group": "R3", "property": "Bader charges", "method": {"name": "r²SCAN, with Bader's analysis of the density", "program": "our DFT code", "known_error": "In our tests on over 100 crystals, our DFT code's and VASP's mean charges of an element differed by 0.01 e in the median, and by about 0.3 e at most, in perchlorates, where our DFT code's match a calculation with all the electrons."}, "notes": ["Sites are numbered by element in the order of the structure's list, and are given only where an element's atoms differ by 0.05 e or more.", "A Bader charge is not an oxidation state: in a salt it's usually smaller, and in an alloy it also counts how the atoms share the space.", "Our own script averages the atoms' charges, and gives any maximum of the density on a bond between two like atoms of a non-metal or metalloid to those atoms.", "The values leave out spin–orbit coupling.", "The remaining notes are on the crystal's structure and ground state.", "r²SCAN can choose the wrong magnetic order, or give one to a crystal that really has none."], "caution": "The crystal's structure or ground state is in some doubt; see the notes after the results.", "values": {"mean_charges_e": {"Sn": 2.81, "Nb": 2.92, "P": 3.92, "O": -1.46}, "charges_of_unlike_sites_e": {"Nb1": 3.02, "Nb2": 3.0, "Nb3": 2.75, "O1": -1.45, "O2": -1.42, "O3": -1.47, "O4": -1.51, "O5": -1.43, "O6": -1.45, "O7": -1.48, "O8": -1.5}, "mean_basin_volumes_Å3": {"Sn": 9.3, "Nb": 9.3, "P": 2.8, "O": 16.5}}, "structure": {"cell": {"a": 8.706, "c": 22.192}, "sites": [["Sn", "3a", 0, 0, -0.0005], ["Nb", "3a", 0, 0, 0.216], ["Nb", "3a", 0, 0, 0.4991], ["Nb", "3a", 0, 0, 0.7143], ["P", "9b", 0.0049, 0.2839, 0.1056], ["P", "9b", 0.0022, 0.7153, 0.6076], ["O", "9b", 0.0101, 0.8211, 0.5512], ["O", "9b", 0.0092, 0.819, 0.2651], ["O", "9b", 0.0484, 0.2138, 0.7636], ["O", "9b", 0.0589, 0.2152, 0.0513], ["O", "9b", 0.1546, 0.4757, 0.1162], ["O", "9b", 0.158, 0.4789, 0.8291], ["O", "9b", 0.1637, 0.707, 0.3297], ["O", "9b", 0.1773, 0.7184, 0.6123]], "relaxed_in": "r²SCAN", "starting_structure": "a guess, made by putting other elements into another crystal's structure, and relaxing or resizing it with learned potentials"}, "ground_state": {"method": "r²SCAN", "program": "our DFT code", "energy_above_hull_meV_per_atom": 0, "magnetic_order": "ferromagnetic"}, "notes_on_the_results": {"notes": ["The basins leave out 7% of the cell, where the density is under 0.001 electrons per bohr³.", "The remaining notes are on the crystal's structure and ground state.", "Without a U, the gap in r²SCAN of a compound with moments on an open d shell can be several times too narrow."]}, "run_times": {"this_property": ["Our DFT code, r²SCAN single point with Bader charges (34 atoms, 98 k-points, spin-polarised): 64 s on 16 vCPUs (AMD EPYC)."]}}